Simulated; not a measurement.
{"subject": "a clean grain boundary", "material": "RuAl (CsCl type)", "boundary": "Σ9 (114)[1-10] symmetric tilt boundary", "method": "Plane-wave PAW DFT in our DFT code, at 0 K, without vibrations or spin–orbit coupling. The cell is a periodic bicrystal of 68 atoms, with two equivalent boundaries about 12 Å apart. r²SCAN relaxed its atoms (to 0.01 eV/Å, from a shaken start in place of the program's test for saddles) and its third vector, with the other two held at r²SCAN's bulk lattice. The boundary's energy is the bicrystal's excess over the perfect crystal, on the same k-points in the plane. The work of separation is the energy to part one boundary into two faces in the same repeat, so it has no plastic work and no larger reconstruction. The faces are as the cut leaves them, and may keep part of the boundary. They may also be rough, or rebuild within that repeat as they relax. r²SCAN relaxed the faces on a coarser mesh, and their energy is on the bicrystal's. The values in PBEsol and RPBE are single points on r²SCAN's structures, scaled evenly to each method's own bulk volume. The bicrystal's mesh has 96 k-points, a Gaussian smearing of 0.15 eV is extrapolated to none, and the smooth cutoff's middle is 450 eV in r²SCAN, 450 eV in PBEsol and 450 eV in RPBE. The search for lower electronic states was on for these energies.", "search": "Potentials only proposed the structures. 712 trials, many with annealing, varied the grains' slide and the boundary's number of atoms, in repeats of up to 2 coincidence cells, at the crystal's own composition. Most ran on the learned potential NEP89, and the learned potential PET-MAD ranked the best. The first two searches, which were independent, ended on the same energy. r²SCAN relaxed 6 candidates, and this is the lowest that ended soundly, or the simplest within 0.003 J/m² plus 0.7% of it. The cut is the weaker in r²SCAN of the two weakest that the potential found in 686 trials, in the boundary's own repeat and a larger one. It tried flat and wavy cuts, and others from annealing which side each atom goes to, on a fitted count of broken bonds.", "lab_check": "Our energies of conducting compounds' boundaries have no lab check, as we found no usable measurement.", "our_tests": "These are of samples from all our crystals. Of 62 boundaries searched again, about three times as long and from other seeds, 4 fell by 3 to 5% in energy and no other by over 1%. In 30, grains 1.7 times as thick changed the energy by 1.3% on average (at most 6.5%), and the excess volume by 0.03 Å (10% of its mean). Relaxing 13 again, with no symmetry and the program's own tolerances and test for saddles, left 12 within 0.5%, while one grain of the other transformed. On six, VASP's r²SCAN was within 3% of our DFT code's in the work of separation, and in the energy within 4%, or 0.003 J/m² for a twin of 0.02.", "doubts": ["Its work of separation is an upper bound, as a larger repeat or a further search may find a weaker cut."], "geometry": {"relation": "The upper grain is the lower one turned by 180° about the boundary's normal.", "disorientation_deg": 38.9, "lower_grain's_directions": {"x": "[1-10]", "y": "[22-1]"}, "r²SCAN_lattice_constants_A": [2.983, 2.983, 2.983], "in_series": ["symmetric tilt about [1-10], at 38.9° (the tilt angle, which is 0° on (001))", "the misorientation of the (114) twin, on other planes through [1-10], at 0° (the plane's inclination to (114))"]}, "boundary_energy_J_m2": {"r²SCAN": 1.645, "PBEsol": 1.648, "RPBE": 1.459}, "work_of_separation_J_m2": {"r²SCAN": 3.5, "PBEsol": 3.76, "RPBE": 3.06}, "agreement": "The methods agree on the sign of the boundary's energy, and span 11% of r²SCAN's value. The methods agree on the sign of the work of separation, and span 20% of r²SCAN's value.", "r²SCAN_plain_faces": {"about": "r²SCAN relaxed the perfect crystal's slab, 14 Å thick or more and in its smallest repeat, at the flat cut on this plane that the potential found weakest. Where the grains' planes differ, it's the mean of their two slabs. The work to those faces is the work of that cleaving less the boundary's energy.", "work_of_cleaving_the_perfect_crystal_J_m2": 5.44, "work_of_separation_to_those_faces_J_m2": 3.79}, "r²SCAN_form": {"about": "A bond joins unlike atoms within 3.23 Å, so any between like atoms go uncounted. An atom is disturbed if its nearest shells, of twelve or more atoms, lie, as a root mean square, over a tenth of the shortest bond from their places in either grain. A hole's radius is the distance from its middle to the nearest nucleus. Counts are for one boundary.", "excess_volume_A3_per_A2": 0.26, "repeat_in_coincidence_cells": 1, "repeat's_area_A2": 37.8, "the_boundary's_plane_is": "a glide plane", "disturbed_atoms_per_nm2": 37.1, "net_bonds_missing_per_nm2": 10.6, "bonds_cut_in_separation_per_nm2": 58.3, "shortest_distances_A": {"bicrystal": {"Al–Al": 2.73, "Al–Ru": 2.41, "Ru–Ru": 2.56}, "bulk": {"Al–Al": 2.98, "Al–Ru": 2.58, "Ru–Ru": 2.98}}, "roomiest_hole's_radius_A": {"bicrystal": 1.96, "bulk": 1.67}}, "r²SCAN_sites": {"about": "The 9 most disturbed of the boundary's unlike sites, and then the bulk's.", "columns": ["element", "height_over_the_boundary_A", "in_each_repeat", "bonds", "shortest_bond_A", "mean_bond_A", "voronoi_volume_A3", "bader_charge_e"], "rows": [["Al", 0.75, 2, 7, 2.41, 2.49, 12.5, 2.04], ["Ru", 0.55, 2, 7, 2.48, 2.53, 13.3, -2.38], ["Ru", 0.81, 2, 8, 2.5, 2.73, 15.9, -1.32], ["Al", 1.1, 2, 8, 2.5, 2.67, 14.8, 1.94], ["Ru", 1.98, 2, 7, 2.51, 2.54, 13.3, -2.15], ["Al", 2.52, 2, 8, 2.52, 2.63, 14.1, 2.0], ["Al", 1.93, 2, 7, 2.53, 2.58, 13.8, 2.07], ["Ru", 2.65, 2, 8, 2.41, 2.58, 13.3, -2.21], ["Al", 3.31, 2, 8, 2.53, 2.61, 13.4, 2.11], ["Ru", "bulk", null, 8, 2.58, 2.58, 13.3, -2.12], ["Al", "bulk", null, 8, 2.58, 2.58, 13.3, 2.12]]}, "r²SCAN_other_forms": [{"repeat_in_coincidence_cells": 2, "boundary_energy_J_m2": 1.929, "excess_volume_A3_per_A2": 0.38}, {"repeat_in_coincidence_cells": 2, "boundary_energy_J_m2": 1.961, "excess_volume_A3_per_A2": 0.27}], "r²SCAN_structure": {"about": "The relaxed bicrystal, in Cartesian Å. One boundary lies at z = 12.22, and the other at about 0.", "cell": [[4.219, 0.0, 0.0], [0.0, 8.949, 0.0], [0.0, 0.0, 24.436]], "atoms": ["Ru 0.00 8.59 0.55", "Al 2.11 4.26 0.75", "Ru 2.11 1.77 0.81", "Al 0.00 6.16 1.10", "Al 2.11 8.20 1.93", "Ru 0.00 3.71 1.98", "Al 0.00 1.25 2.52", "Ru 2.11 5.74 2.65", "Ru 0.00 7.68 3.27", "Al 2.11 3.20 3.31", "Ru 2.11 0.75 3.97", "Al 0.00 5.22 4.04", "Ru 0.00 2.71 4.69", "Al 2.11 7.23 4.73", "Al 0.00 0.24 5.39", "Ru 2.11 4.71 5.42", "Al 2.11 2.24 6.11", "Ru 0.00 6.71 6.11", "Ru 2.11 8.72 6.80", "Al 0.00 4.23 6.83", "Al 2.11 6.20 7.49", "Ru 0.00 1.76 7.52", "Al 0.00 8.20 8.18", "Ru 2.11 3.72 8.25", "Al 2.11 1.28 8.91", "Ru 0.00 5.74 8.95", "Ru 2.11 7.68 9.57", "Al 0.00 3.23 9.70", "Ru 0.00 0.77 10.23", "Al 2.11 5.22 10.29", "Al 0.00 7.27 11.12", "Ru 2.11 2.71 11.41", "Al 2.11 0.21 11.47", "Ru 0.00 4.83 11.67", "Ru 0.00 0.36 12.76", "Al 2.11 4.69 12.97", "Ru 2.11 7.18 13.03", "Al 0.00 2.79 13.32", "Al 2.11 0.75 14.15", "Ru 0.00 5.24 14.20", "Al 0.00 7.70 14.73", "Ru 2.11 3.21 14.87", "Ru 0.00 1.27 15.49", "Al 2.11 5.75 15.52", "Ru 2.11 8.20 16.19", "Al 0.00 3.73 16.25", "Ru 0.00 6.24 16.91", "Al 2.11 1.72 16.95", "Al 0.00 8.71 17.61", "Ru 2.11 4.24 17.63", "Al 2.11 6.71 18.33", "Ru 0.00 2.24 18.33", "Ru 2.11 0.23 19.02", "Al 0.00 4.72 19.05", "Al 2.11 2.75 19.71", "Ru 0.00 7.19 19.74", "Al 0.00 0.75 20.40", "Ru 2.11 5.23 20.46", "Al 2.11 7.67 21.13", "Ru 0.00 3.21 21.17", "Ru 2.11 1.27 21.78", "Al 0.00 5.72 21.92", "Ru 0.00 8.18 22.45", "Al 2.11 3.73 22.50", "Al 0.00 1.68 23.34", "Ru 2.11 6.24 23.63", "Al 2.11 8.74 23.69", "Ru 0.00 4.12 23.89"]}, "notes_on_the_results": {"doubts": ["In r²SCAN, PBEsol and RPBE the cleaved cell is spin-polarised."]}, "run_times": ["search for the boundary's low forms, on the learned potential NEP89 (in LAMMPS) and the learned potential PET-MAD, 2 runs: 423 to 817 s each on 16 vCPUs (AMD EPYC).", "r²SCAN relaxation of the bulk, in our DFT code (2 atoms): 21 s on 16 vCPUs (AMD EPYC).", "r²SCAN relaxation of one form of the boundary, with single points of it and of the perfect crystal, in our DFT code, 4 runs (68 atoms): 129 to 186 s each on 16 vCPUs (AMD EPYC).", "r²SCAN relaxation of one form of the boundary, with single points of it and of the perfect crystal, in our DFT code, 2 runs (132 to 144 atoms): 212 to 462 s each on 32 vCPUs (AMD EPYC).", "r²SCAN single points of the bicrystal and the perfect crystal, in our DFT code (68 atoms): 589 s on 16 vCPUs (AMD EPYC).", "search for the weakest cut, on the learned potential PET-MAD, 2 runs (68 to 136 atoms): 59 to 69 s each on 16 vCPUs (AMD EPYC, Intel Xeon).", "r²SCAN relaxation and single point of the cleaved cell, in our DFT code, 2 runs (68 atoms): 1,306 to 1,392 s each on 16 vCPUs (AMD EPYC).", "search for the weakest cut, by annealing on broken bonds and then on the learned potential PET-MAD, 2 runs (68 to 136 atoms): 144 to 189 s each on 16 vCPUs (Intel Xeon).", "r²SCAN relaxation and single point of the cleaved cell, in our DFT code, 3 runs (40 to 136 atoms): 54 to 210 s each on one H100.", "PBEsol relaxation of the bulk, in our DFT code (2 atoms): 11 s on 16 vCPUs (AMD EPYC).", "PBEsol single points of the bicrystal and the perfect crystal, in our DFT code (68 atoms): 231 s on 16 vCPUs (AMD EPYC).", "PBEsol single point of the cleaved cell, in our DFT code (68 atoms): 26 s on one H100.", "RPBE relaxation of the bulk, in our DFT code (2 atoms): 16 s on 16 vCPUs (AMD EPYC).", "RPBE single points of the bicrystal and the perfect crystal, in our DFT code (68 atoms): 165 s on 16 vCPUs (AMD EPYC).", "RPBE single point of the cleaved cell, in our DFT code (68 atoms): 19 s on one H100.", "r²SCAN single points of the bicrystal and the perfect crystal, in our DFT code, 2 runs (132 to 144 atoms): 1,143 to 1,478 s each on 32 vCPUs (AMD EPYC).", "search for the perfect crystal's weakest flat cut, on the learned potential PET-MAD (40 atoms): 39 s on 8 vCPUs (AMD EPYC)."]}